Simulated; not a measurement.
{"reaction": "MoO2(acac)2 + SiH3NHSiH3 → MoO2(N(SiH3)2)(acac) + Hacac", "site": "SiH3NHSiH3 stands for an imide bridge. The surface is silicon nitride.", "what": "Exchange. It breaks Mo–O and H–N, and makes Mo–N and H–O.", "abbreviations": {"Hacac": "acetylacetone (enol), C5H8O2", "acac": "acetylacetonate, C5H7O2"}, "about": "In area-selective deposition, unwanted growth often starts at a few sites or flaws of the surface that should stay bare. This is one first reaction at such a site, of a precursor, a fragment of one, an inhibitor, a co-reactant or a by-product. The second reactant is a small molecule that stands for one site of a surface, and its other groups only cap the bonds that would go on into the solid. It's free in the gas, so it lacks the solid's stiffness, crowding and neighbouring sites, and a cap that bends round and binds can set a value or a trend. Each molecule is taken as a monomer, though some dimerise, as many of Al's do. The entropies and rates are those of two free molecules, so they don't give a chance of sticking to a surface. The reaction was listed by rule, so the same pair may react faster in another way, and its molecules may never have been made. A complex may be held by a cap, and needn't be the lowest. Formulas show which atoms were joined at the start, and no multiple bonds.", "method": {"program": "PySCF 2.15.1, in Gaussian basis sets with density fitting. Elements beyond Kr have scalar-relativistic core potentials, and lighter ones no relativity.", "search": "The learned potential OrbMol-v2 searched each molecule's shapes, conformers and spins. It sought the path from random guesses with the bonds half made, and by drawing the free molecules together, and followed each saddle down on both sides. Isomers of one complex are taken to interconvert freely.", "structures": "The lowest few forms of each molecule and the lowest path's saddles were relaxed in ωB97X-D3(BJ), in def2-TZVP with def2-SVP on C and H. So were that path's intermediates, and the reactants' complex and the deepest one where the potential binds them by over 34 kJ/mol, in one whole spin. That functional also gave the harmonic vibrations (by finite differences), the dipoles, the Mayer bond orders and the Hirshfeld charges, whose free atoms are spherical, spin-restricted Hartree–Fock ones. A structure that is marked as repeated is ωB97X-V's instead, as are its vibrations.", "energies": "Single points on those structures in def2-TZVPD, with no counterpoise correction. ωB97M-V is the main method, and each molecule has the spin that is lowest in it. Open shells are unrestricted, and so is a singlet saddle, pair's complex or molecule with a partly filled d shell, where ωB97X-D3(BJ) finds that lower. Those states were tested for stability only in that functional, from which the others start. The d⁰ molecules of Cr, Ru and Os were tested too, unless a doubt says otherwise, but are taken as open shells only where all four functionals prefer that by 8 kJ/mol or more, since exact exchange favours it. Other singlet molecules are restricted and untested. r²SCAN has no exact exchange, and usually puts barriers too low. Spin–orbit coupling is left out, but for the levels of free O, OH and halogen atoms, which are from separate first-order PBE0 runs in our DFT code.", "thermal_terms": "Ideal gases at 1 bar, of rigid rotors with unscaled harmonic vibrations, each in one conformer. The entropy of modes under about 100 cm⁻¹ is damped by Grimme's formula. All the methods share these terms.", "rates": "Transition-state theory from the free reactants over each saddle, with Eckart's tunnelling. That is in series with their meeting, as hard spheres 5 Å across, and with the products' parting, by detailed balance with such a meeting (or for a single product, with its falling apart at kT/h). They're forward rates, in the limit of high pressure, with any complex in a steady state. An error of 10 kJ/mol changes one eightfold at 300 °C. The shared entropies' error can be tenfold too, and isn't in the spread."}, "known_errors": ["Against measurements on small molecules, ωB97M-V missed three of our five marks. Its reaction enthalpies are off by 7 kJ/mol on average (8%) in 27 cases with no transition metal, which passed, and by 20 (24%) in 14 with one, which missed. Its 16 rates of abstraction are off threefold on average, which passed. Its 12 other rates are off twentyfold, and their changes between like cases by 106%, which missed. The worst are its only two of transition metals: Ti(NMe2)4 with NH3 is ten million times too slow, for no known reason, and Fe(CO)4 with H2, which changes spin, 20,000 times too fast. Its 20 activation energies are off by 7 kJ/mol (42%), which missed. In that order CCSD(T), which lacks that Ti case, is off by 6%, 16%, elevenfold, eightfold and 21%. Four more cases have no calculated rate. Nearly all the rates are of silanes and germanes, and none is of Mo, W, Ru, Rh or Ir, nor of an exchange between centres, a silylation, an addition to an oxo or a transfer of O.", "In 47 random cases with a rate, most of them small, a separate search from other random starts gave one over ten times higher in 1 (2%), by 300,000 times, and over ten times lower in 2.", "DFT refines only the potential's lowest saddle for a stage, unless that fails. ", "No site's model was checked against a measurement on a surface. So a small difference between two sites may be chance."], "molecules": {"MoO2(acac)2": {"spin": "singlet", "reacting_bonds": ["Mo–O 2.00 Å, order 0.58; summed over that group's 2 donor atoms, 0.95"], "charges_e": ["Mo +0.93"], "dipole_D": 7.13, "symmetry_number": 2}, "SiH3NHSiH3": {"spin": "singlet", "reacting_bonds": ["H–N 1.01 Å, order 0.91"], "dipole_D": 0.92, "symmetry_number": 2}, "MoO2(N(SiH3)2)(acac)": {"spin": "singlet", "reacting_bonds": ["Mo–N 1.95 Å, order 0.93"], "charges_e": ["Mo +0.96"], "dipole_D": 6.6, "symmetry_number": 1}, "Hacac": {"spin": "singlet", "reacting_bonds": ["H–O 1.01 Å, order 0.86"], "dipole_D": 3.23, "symmetry_number": 1}}, "reaction_enthalpy_at_298_K_kJ_mol": {"ωB97M-V": 51.1, "PW6B95-D3(BJ)": 44.1, "PBE0-D3(BJ)": 37.4, "r²SCAN-D4": 49.5, "range": "13.7 kJ/mol, 30% of their mean size", "signs": "agree"}, "of_which_zero_point_kJ_mol": 3.2, "reaction_entropy_at_298_K_J_mol_K": 11.9, "ωB97M-V_reaction_free_energy_at_1_bar_kJ_mol": {"100 °C": 46.2, "200 °C": 44.4, "300 °C": 42.6, "400 °C": 40.7}, "paths": [{"whole_spin": "singlet", "tries": 176, "path": "The lowest found. A lower one may exist.", "stages": [{"repeated": "So it was repeated in ωB97X-V, which gave any structure and vibrations here. ", "saddle_between": "the reactants' complex and the products' complex, by descents on the potential, whose saddle is like this one", "imaginary_mode_cm-1": "934i", "enthalpy_over_the_free_reactants_at_298_K_kJ_mol": {"ωB97M-V": 17.0, "PW6B95-D3(BJ)": 20.7, "PBE0-D3(BJ)": 11.2, "r²SCAN-D4": 12.0, "range": "9.5 kJ/mol, 62% of their mean size", "signs": "agree"}, "of_which_zero_point_kJ_mol": -7.0, "entropy_at_298_K_J_mol_K": -197.4, "parting": ["Mo–O 2.20 Å, order 0.34", "H–N 1.34 Å, order 0.35"], "forming": ["Mo–N 2.10 Å, order 0.68", "H–O 1.17 Å, order 0.58"], "charge_on_the_first_reactants_atoms_e": 0.06, "structure_Å": "Mo 0.00 0.00 0.00; C 2.99 -0.56 -3.39; H 2.31 -0.09 -4.11; H 3.45 -1.45 -3.83; H 3.78 0.16 -3.14; C 2.23 -0.88 -2.13; O 1.31 -0.10 -1.80; C 2.61 -2.02 -1.36; H 3.41 -2.66 -1.72; C 1.95 -2.39 -0.19; C 2.32 -3.65 0.55; H 2.58 -3.40 1.59; H 1.44 -4.31 0.59; H 3.16 -4.18 0.07; O 0.98 -1.73 0.36; C 4.15 3.33 -2.28; H 3.85 3.13 -3.33; H 3.98 4.41 -2.11; H 5.21 3.10 -2.15; C 3.25 2.55 -1.36; O 2.01 2.83 -1.50; C 3.84 1.64 -0.46; H 4.93 1.58 -0.48; C 3.17 0.88 0.53; C 3.99 0.10 1.53; H 5.03 -0.04 1.21; H 3.52 -0.88 1.71; H 3.98 0.65 2.48; O 1.92 0.84 0.67; O -1.26 -0.61 -0.90; O -0.64 0.23 1.53; Si -0.56 3.13 0.62; H -1.93 2.88 1.14; H 0.44 3.02 1.70; H -0.51 4.50 0.03; N -0.18 1.98 -0.67; H 1.07 2.31 -1.02; Si -1.13 2.17 -2.15; H -0.99 3.59 -2.60; H -0.63 1.27 -3.21; H -2.57 1.90 -1.87"}], "lowest_complexes_found": [{"what": "the reactants' complex", "enthalpy_over_the_free_reactants_at_298_K_kJ_mol": {"ωB97M-V": -37.3, "PW6B95-D3(BJ)": -35.8, "PBE0-D3(BJ)": -39.9, "r²SCAN-D4": -35.1, "range": "4.8 kJ/mol, 13% of their mean size", "signs": "agree"}, "entropy_at_298_K_J_mol_K": -164.0, "parting": ["Mo–O 2.00 Å, order 0.60; summed over that group's 2 donor atoms, 0.92", "H–N 1.02 Å, order 0.86"], "forming": ["Mo–N 4.45 Å, order 0.00", "H–O 2.04 Å, order 0.00"], "charge_on_the_first_reactants_atoms_e": 0.1}]}], "rates": {"°C": [100, 200, 300, 400], "log10_rate_constant_cm3_per_molecule_and_s": {"ωB97M-V": [-19.1, -18.4, -17.9, -17.5], "PW6B95-D3(BJ)": [-19.6, -18.8, -18.2, -17.8], "PBE0-D3(BJ)": [-18.3, -17.8, -17.4, -17.0], "r²SCAN-D4": [-18.4, -17.8, -17.4, -17.1], "range": [1.3, 1.0, 0.8, 0.8]}, "ωB97M-V_log10_chance_per_collision": [-9.5, -8.9, -8.4, -8.1], "ωB97M-V_limited_at_300_°C_by": "a saddle", "ωB97M-V_tunnelling_factor_at_the_highest_saddle": [1.0, 1.0, 1.0, 1.0]}, "run_times": ["search over shapes, conformers and spins, with the learned potential OrbMol-v2, 2 runs (26 to 31 atoms): 177 to 189 s each on 16 vCPUs (AMD EPYC).", "ωB97X-D3(BJ) relaxations and vibrations, and single points in four functionals, in PySCF (31 atoms): 3,719 s on 32 vCPUs (AMD EPYC).", "search over shapes, conformers and spins, with the learned potential OrbMol-v2, 2 runs (10 to 15 atoms): 15 to 67 s each on 4 vCPUs (AMD EPYC).", "ωB97X-D3(BJ) relaxations and vibrations, and single points in four functionals, in PySCF (10 atoms): 154 s on 4 vCPUs (Intel Xeon).", "ωB97X-D3(BJ) relaxations and vibrations, and single points in four functionals, in PySCF (26 atoms): 4,447 s on 16 vCPUs (AMD EPYC).", "ωB97X-D3(BJ) relaxations and vibrations, and single points in four functionals, in PySCF (15 atoms): 399 s on 8 vCPUs (AMD EPYC).", "search for a reaction's path, with the learned potential OrbMol-v2, 2 runs (41 atoms): 1,916 to 3,111 s each on 16 vCPUs (AMD EPYC, Intel Xeon).", "ωB97X-D3(BJ) saddle search and vibrations, and single points in four functionals, in PySCF (41 atoms): 12,878 s on 32 vCPUs (AMD EPYC).", "ωB97X-V saddle search and vibrations, and single points in four functionals, in PySCF (41 atoms): 20,318 s on 32 vCPUs (AMD EPYC).", "ωB97X-D3(BJ) relaxation of a complex, its vibrations, and single points in four functionals, in PySCF (41 atoms): 15,350 s on 32 vCPUs (AMD EPYC)."]}